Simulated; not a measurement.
{"formula": "Ba7Al3N2", "space_group": "P2/m", "property": "altermagnetism and spin splitting", "method": {"name": "r²SCAN", "program": "dft", "known_error": "Its classing of a given order agreed with a second analysis for all 137 antiferromagnets in our tests, so it is as sure as the calculated order and structure."}, "notes": ["These values belong to the calculated collinear order, which may well not be the real one, and another order would have others.", "The remaining notes are on the crystal's structure and ground state.", "r²SCAN can give a metal moments that are too large, or that the real one lacks, and can choose the wrong order."], "structure": {"cell": {"a": 5.257, "b": 5.646, "c": 14.014, "beta": 99.55}, "sites": [["Ba", "1a", 0, 0, 0], ["Ba", "2m", 0.1849, 0, 0.4], ["Ba", "2m", 0.4182, 0, 0.813], ["Ba", "2n", 0.0854, 0.5, 0.2215], ["Al", "1e", 0.5, 0.5, 0], ["Al", "2n", 0.3196, 0.5, 0.5641], ["N", "2m", 0.102, 0, 0.2208]], "relaxed_in": "r²SCAN", "starting_structure": "a guess, made by putting other elements into a structure that a learned potential had relaxed, and scaling its cell"}, "values": {"is_altermagnet": false, "largest_spin_moment_within_a_sphere_μB": 0.33}, "ground_state": {"method": "r²SCAN", "program": "dft", "energy_above_hull_meV_per_atom": 260, "magnetic_order": "antiferromagnetic"}, "notes_on_the_results": {"notes": ["In the calculated order, spins are opposed in all of the Al1–Al1 pairs at 5.26 Å and in none at 5.65 Å. An element's sites are numbered as they come in the structure. The real crystal's pattern can be another.", "It isn't an altermagnet, since a translation takes one spin's atoms to the other's, which makes the two spins' bands the same at every k-point. None of the orders that were searched is one.", "The remaining notes are on the crystal's structure and ground state.", "The crystal's relaxation began in space group Cmmm with 12 atoms in the primitive cell, and didn't keep that symmetry."]}}